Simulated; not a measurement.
{"subject": "Diffusion of Au along the coincidence interface of Rh(111) with Ti-terminated TiN(111)", "series": ["Solutes and the host's own atoms diffusing along the coincidence interface of Rh(111) with Ti-terminated TiN(111), in which the moving element changes", "Diffusion of Au along interfaces of Rh (fcc), in which the liner or cap changes"], "method": "Plane-wave PAW r²SCAN, at a cutoff of 510 eV, with no spin–orbit coupling, zero-point energy, tunnelling or entropy. The periodic cell has 187 sites and one defect, 10.7 Å from its images. Its size is fixed, as are the atoms at its second interface, 13.2 Å away through the Rh and 9.4 Å on the other side. The perfect crystal's cell has 108 sites, and meshes that are about as dense. A learned potential proposed the defect's forms and the hops between them, some of several atoms at once, from 4.5 Å into the Rh, where heights are negative, to 1.0 Å beyond the interface. The guest wasn't tried on the sites of the TiN or inside that, where it may lie lower. An optimiser of ours then relaxed on r²SCAN's forces the forms that might be lowest, and the forms and saddles of the lowest routes, aiming at 0.03 eV/Å, on 4 k-points and with a Gaussian smearing of 0.25 eV. Those runs had no spin. It passed by those of the host's hops that the potential, corrected by the case's DFT results, put about 0.3 eV or more under their route's top. Hops in which atoms pass from site to site in a ring round the cell were left out. Each relaxed hop was traced from end to end, in steps that move no atom by more than about 1 Å, so a short one may have no points but its ends and its top. No frequencies were calculated. Each energy is a single point on 25 k-points, with a search for lower electronic states, extrapolated from a smearing of 0.15 eV. There the program solves a few k-points and interpolates to the rest, and the search's trials take a coarser mesh. The other methods are such single points on r²SCAN's deciding structures, on 25 k-points, scaled to their own volume of Rh: PBEsol (480 eV, lengths × 0.9943) and RPBE (480 eV, lengths × 1.0142). Lengths, charges and moments are r²SCAN's. A route is a chain of hops that carries Au on without end, at least partly along the named direction, and its migration barrier is its highest point over that defect's lowest form. A guest and its vacancy or extra atom travel together, within about half the cell's width, so routes on which they part are left out. Each activation energy counts from the lowest state in its own cell, so where the interface binds the mover it can have a higher one than the crystal and still carry more. An activation energy adds the cost of forming that defect from the lowest state of Au in the same cell, with the host's atoms taken from or given to the perfect crystal.", "known_errors": "In random cases without a gap, a second search, twice as hard and on another potential, changed the easiest direction's value by 0.03 eV on average (2% of the mean value), and by over 0.1 eV in 4 of 32, and the other direction's by 0.02 eV on average (1% of the mean value), and by over 0.1 eV in 3 of 32. In tests, mostly of metals' grain boundaries, a new search in a cell of about twice the area changed the easiest direction's value by 0.15 eV on average (8% of the mean value), and by over 0.1 eV in 7 of 12, and the other direction's by 0.13 eV on average (6% of the mean value), and by over 0.1 eV in 3 of 11. One ordered boundary or interface at 0 K isn't a real one, which is more disordered and has many routes.", "lab_check": "This sort missed its lab check, of activation energies along wires' interfaces. Differences between liners or caps were off by 0.39 eV, or 128% of their measured size. Real liners and caps are often amorphous, and ours are crystals.", "clean_interface": {"method": "r²SCAN", "surface_cells_of_wire_and_partner": [16, 13], "angle_between_their_shortest_lattice_vectors_deg": 13.9, "wire_strain_percent": 0, "partner_principal_strains_percent": [-0.4, -0.4], "wire_thickness_A": 13.2, "partner_thickness_A": 9.4, "wire_atoms_in_a_full_layer": 16, "wire_atoms_added_at_the_interface": 0, "wires_outer_layers": [{"atoms": 16, "spacing_from_the_partners_first_layer_A": 2.15}], "pairs_across_the_interface": {"Rh-N": {"shortest_A": 3.32}, "Rh-Ti": {"shortest_A": 2.34, "within_3.62_A": {"pairs_per_nm2": 54.0, "mean_A": 2.91}}}, "work_of_separation_J_m2": 5.56, "work_of_parting_one_layer_within_the_wire_J_m2": 3.4, "found_by": "learned potentials' searches over translations and the number of the wire's atoms, with the lowest forms relaxed in r²SCAN. The orientation and termination were chosen, and the interface was kept sharp."}, "doubts": ["Some of these results are doubtful; see the notes after them."], "in_the_perfect_crystal": [{"defect": "Au on a site", "searched": {"PET-MAD": {"starts": 5, "forms": 1}, "r²SCAN": {"forms": 1}}, "forms": [{"form": "A", "Au": {"neighbours_A": {"Rh": [2.73, 2.73, 2.73, 2.73, 2.73, 2.73, 2.73, 2.73, 2.73, 2.73, 2.73, 2.73]}, "next_atom_beyond_those_A": 3.8, "Voronoi_volume_A3": 14.4, "from_the_nearest_Rh_site_A": 0.0, "Bader_charge_e": -0.27}, "over_the_lowest_form_eV": {"r²SCAN": 0.0}}], "lowest_form_over_the_lowest_state_of_Au_here_eV": {"r²SCAN": 0.0, "PBEsol": 0.0, "RPBE": 0.0}}, {"defect": "Au in place of Rh, with one Rh vacancy", "searched": {"PET-MAD": {"starts": 20, "forms": 5, "paths": 8}, "r²SCAN": {"forms": 2, "paths": 2, "further_tops_looked_at": 1}}, "forms": [{"form": "A", "Au": {"neighbours_A": {"Rh": [2.68, 2.68, 2.68, 2.68, 2.72, 2.72, 2.76, 2.76, 2.77, 2.77, 2.83]}, "next_atom_beyond_those_A": 3.69, "Voronoi_volume_A3": 15.6, "from_the_nearest_Rh_site_A": 0.11, "Bader_charge_e": -0.26}, "emptiest_Rh_site_before_it_was_emptied": {"neighbours_A": {"Rh": [2.69, 2.69, 2.69, 2.69, 2.69, 2.69, 2.69, 2.69, 2.69, 2.69, 2.69, 2.69]}, "next_atom_beyond_those_A": 3.8, "Voronoi_volume_A3": 13.7}, "nearest_atom_to_that_site_now_A": 2.58, "Au_to_that_A": 2.58, "over_the_lowest_form_eV": {"r²SCAN": 0.0}}, {"form": "B", "Au": {"neighbours_A": {"Rh": [2.73, 2.73, 2.73, 2.73, 2.73, 2.73, 2.73, 2.73, 2.74, 2.74, 2.75, 2.75]}, "next_atom_beyond_those_A": 3.79, "Voronoi_volume_A3": 14.4, "from_the_nearest_Rh_site_A": 0.01, "Bader_charge_e": -0.28}, "emptiest_Rh_site_before_it_was_emptied": {"neighbours_A": {"Rh": [2.69, 2.69, 2.69, 2.69, 2.69, 2.69, 2.69, 2.69, 2.69, 2.69, 2.69, 2.69]}, "next_atom_beyond_those_A": 3.8, "Voronoi_volume_A3": 13.7}, "nearest_atom_to_that_site_now_A": 2.61, "Au_to_that_A": 4.64, "over_the_lowest_form_eV": {"r²SCAN": 0.19}}], "lowest_form_over_the_lowest_state_of_Au_here_eV": {"r²SCAN": 1.56, "PBEsol": 1.79, "RPBE": 1.46}, "main_hops": [{"hop": 1, "between_forms": ["A", "A"], "atoms_that_move_A": [["Au", 2.48]], "Au_at_the_top": {"neighbours_A": {"Rh": [2.52, 2.52, 2.52, 2.52, 2.95, 2.95, 2.95, 2.95]}, "next_atom_beyond_those_A": 3.53, "Voronoi_volume_A3": 17.9, "Bader_charge_e": -0.18}, "top_over_its_two_ends_eV": {"r²SCAN": [1.28, 1.28]}, "top_over_the_lowest_form_eV": {"r²SCAN": 1.28}}, {"hop": 2, "between_forms": ["A", "B"], "atoms_that_move_A": [["Rh", 2.57]], "Rh_at_the_top": {"neighbours_A": {"Rh": [2.46, 2.46, 2.46, 2.47, 2.89, 2.9, 2.91, 2.93]}, "next_atom_beyond_those_A": 3.46, "Voronoi_volume_A3": 17.2, "Bader_charge_e": 0.08}, "top_over_its_two_ends_eV": {"r²SCAN": [1.88, 1.69]}, "top_over_the_lowest_form_eV": {"r²SCAN": 1.88}}], "lowest_route_in_any_direction": {"hops_in_a_repeat": 7, "repeat_A": 2.69, "highest_hop": 2, "migration_barrier_eV": {"r²SCAN": 1.88, "PBEsol": 2.02, "RPBE": 1.74}}}, {"defect": "Au as an interstitial, or on a site beside an interstitial Rh atom", "not_calculated": "The learned potential put this defect's forms, and any routes that it found, over 1 eV above another's."}], "at_the_interface": [{"defect": "Au on a site", "searched": {"PET-MAD": {"starts": 28, "forms": 12}, "r²SCAN": {"forms": 7}}, "forms": [{"form": "A", "Au": {"height_A": -3.27, "neighbours_A": {"Rh": [2.71, 2.73, 2.73, 2.73, 2.76, 2.76, 2.76, 2.77, 2.77, 2.77, 2.78, 2.81]}, "next_atom_beyond_those_A": 3.76, "Voronoi_volume_A3": 14.8, "from_the_nearest_Rh_site_A": 0.04, "Bader_charge_e": -0.29}, "over_the_lowest_form_eV": {"r²SCAN": 0.0}}, {"form": "B", "Au": {"height_A": -3.28, "neighbours_A": {"Rh": [2.71, 2.72, 2.72, 2.73, 2.74, 2.75, 2.75, 2.76, 2.77, 2.77, 2.8, 2.81]}, "next_atom_beyond_those_A": 3.71, "Voronoi_volume_A3": 14.8, "from_the_nearest_Rh_site_A": 0.04, "Bader_charge_e": -0.28}, "over_the_lowest_form_eV": {"r²SCAN": 0.02}}, {"form": "C", "Au": {"height_A": -3.29, "neighbours_A": {"Rh": [2.71, 2.72, 2.72, 2.72, 2.74, 2.74, 2.75, 2.75, 2.76, 2.76, 2.79, 2.81]}, "next_atom_beyond_those_A": 3.77, "Voronoi_volume_A3": 14.7, "from_the_nearest_Rh_site_A": 0.04, "Bader_charge_e": -0.28}, "over_the_lowest_form_eV": {"r²SCAN": 0.03}}], "lowest_form_over_the_lowest_state_of_Au_here_eV": {"r²SCAN": 0.0, "PBEsol": 0.0, "RPBE": 0.0}}, {"defect": "Au in place of Rh, with one Rh vacancy", "searched": {"PET-MAD": {"starts": 292, "forms": 286, "paths": 717}, "r²SCAN": {"forms": 40, "paths": 24, "further_tops_looked_at": 15}}, "forms": [{"form": "A", "Au": {"height_A": -3.19, "neighbours_A": {"Rh": [2.69, 2.69, 2.71, 2.74, 2.74, 2.74, 2.75, 2.78, 2.79, 2.8, 2.83]}, "next_atom_beyond_those_A": 3.68, "Voronoi_volume_A3": 15.9, "from_the_nearest_Rh_site_A": 0.2, "Bader_charge_e": -0.28}, "emptiest_Rh_site_before_it_was_emptied": {"height_A": -1.18, "neighbours_A": {"Ti": [2.34], "Rh": [2.65, 2.65, 2.65, 2.66, 2.68, 2.69, 2.7, 2.71, 2.73]}, "next_atom_beyond_those_A": 3.4, "Voronoi_volume_A3": 14.0}, "nearest_atom_to_that_site_now_A": 2.14, "Au_to_that_A": 2.46, "over_the_lowest_form_eV": {"r²SCAN": 0.0}}, {"form": "B", "Au": {"height_A": -3.24, "neighbours_A": {"Rh": [2.68, 2.69, 2.69, 2.72, 2.73, 2.75, 2.75, 2.76, 2.78, 2.79, 2.81]}, "next_atom_beyond_those_A": 3.59, "Voronoi_volume_A3": 15.7, "from_the_nearest_Rh_site_A": 0.11, "Bader_charge_e": -0.28}, "emptiest_Rh_site_before_it_was_emptied": {"height_A": -1.18, "neighbours_A": {"Ti": [2.34], "Rh": [2.65, 2.65, 2.65, 2.66, 2.68, 2.69, 2.7, 2.71, 2.73]}, "next_atom_beyond_those_A": 3.4, "Voronoi_volume_A3": 14.0}, "nearest_atom_to_that_site_now_A": 2.15, "Au_to_that_A": 2.63, "over_the_lowest_form_eV": {"r²SCAN": 0.03}}, {"form": "C", "Au": {"height_A": -3.26, "neighbours_A": {"Rh": [2.73, 2.73, 2.74, 2.75, 2.75, 2.76, 2.76, 2.76, 2.77, 2.78, 2.78, 2.78]}, "next_atom_beyond_those_A": 3.75, "Voronoi_volume_A3": 14.8, "from_the_nearest_Rh_site_A": 0.1, "Bader_charge_e": -0.29}, "emptiest_Rh_site_before_it_was_emptied": {"height_A": -1.18, "neighbours_A": {"Ti": [2.34], "Rh": [2.65, 2.65, 2.65, 2.66, 2.68, 2.69, 2.7, 2.71, 2.73]}, "next_atom_beyond_those_A": 3.4, "Voronoi_volume_A3": 14.0}, "nearest_atom_to_that_site_now_A": 2.13, "Au_to_that_A": 4.47, "over_the_lowest_form_eV": {"r²SCAN": 0.08}}, {"form": "D", "Au": {"height_A": -3.27, "neighbours_A": {"Rh": [2.71, 2.71, 2.73, 2.74, 2.75, 2.76, 2.76, 2.8, 2.8, 2.8, 2.88]}, "next_atom_beyond_those_A": 3.71, "Voronoi_volume_A3": 16.3, "from_the_nearest_Rh_site_A": 0.12, "Bader_charge_e": -0.29}, "emptiest_Rh_site_before_it_was_emptied": {"height_A": -3.31, "neighbours_A": {"Rh": [2.66, 2.67, 2.69, 2.69, 2.69, 2.69, 2.7, 2.72, 2.73, 2.73, 2.76, 2.77]}, "next_atom_beyond_those_A": 3.78, "Voronoi_volume_A3": 14.0}, "nearest_atom_to_that_site_now_A": 2.58, "Au_to_that_A": 2.58, "over_the_lowest_form_eV": {"r²SCAN": 0.28}}, {"form": "E", "Au": {"height_A": -3.28, "neighbours_A": {"Rh": [2.7, 2.7, 2.71, 2.75, 2.75, 2.77, 2.79, 2.79, 2.8, 2.8, 2.8]}, "next_atom_beyond_those_A": 3.71, "Voronoi_volume_A3": 16.2, "from_the_nearest_Rh_site_A": 0.09, "Bader_charge_e": -0.29}, "emptiest_Rh_site_before_it_was_emptied": {"height_A": -3.31, "neighbours_A": {"Rh": [2.66, 2.67, 2.69, 2.69, 2.69, 2.69, 2.7, 2.72, 2.73, 2.73, 2.76, 2.77]}, "next_atom_beyond_those_A": 3.78, "Voronoi_volume_A3": 14.0}, "nearest_atom_to_that_site_now_A": 2.6, "Au_to_that_A": 2.6, "over_the_lowest_form_eV": {"r²SCAN": 0.3}}, {"form": "F", "Au": {"height_A": -3.27, "neighbours_A": {"Rh": [2.7, 2.71, 2.72, 2.73, 2.73, 2.74, 2.74, 2.75, 2.76, 2.78, 2.78, 2.8]}, "next_atom_beyond_those_A": 3.79, "Voronoi_volume_A3": 14.6, "from_the_nearest_Rh_site_A": 0.09, "Bader_charge_e": -0.29}, "emptiest_Rh_site_before_it_was_emptied": {"height_A": -1.06, "neighbours_A": {"Ti": [2.47, 2.78], "Rh": [2.62, 2.66, 2.68, 2.71, 2.72, 2.73, 2.74, 2.77, 2.8]}, "next_atom_beyond_those_A": 3.13, "Voronoi_volume_A3": 14.2}, "nearest_atom_to_that_site_now_A": 2.38, "Au_to_that_A": 3.8, "over_the_lowest_form_eV": {"r²SCAN": 0.77}}, {"form": "G", "Au": {"height_A": -3.21, "neighbours_A": {"Rh": [2.68, 2.68, 2.69, 2.69, 2.74, 2.75, 2.77, 2.77, 2.78, 2.8, 2.84]}, "next_atom_beyond_those_A": 3.7, "Voronoi_volume_A3": 15.9, "from_the_nearest_Rh_site_A": 0.14, "Bader_charge_e": -0.27}, "emptiest_Rh_site_before_it_was_emptied": {"height_A": -1.03, "neighbours_A": {"Rh": [2.66, 2.66, 2.66, 2.74, 2.74, 2.74, 2.77, 2.77, 2.77], "Ti": [2.7, 2.7, 2.7]}, "next_atom_beyond_those_A": 3.32, "Voronoi_volume_A3": 14.1}, "nearest_atom_to_that_site_now_A": 2.61, "Au_to_that_A": 2.63, "over_the_lowest_form_eV": {"r²SCAN": 0.92}}], "lowest_form_over_the_lowest_state_of_Au_here_eV": {"r²SCAN": 1.29, "PBEsol": 1.35, "RPBE": 1.21}, "main_hops": [{"hop": 1, "between_forms": ["D", "E"], "atoms_that_move_A": [["Au", 2.49]], "Au_at_the_top": {"height_A": -3.25, "neighbours_A": {"Rh": [2.55, 2.55, 2.56, 2.57]}, "next_atom_beyond_those_A": 2.97, "Voronoi_volume_A3": 18.5, "Bader_charge_e": -0.21}, "top_over_its_two_ends_eV": {"r²SCAN": [1.18, 1.15]}, "top_over_the_lowest_form_eV": {"r²SCAN": 1.45}}, {"hop": 2, "between_forms": ["one that isn't listed", "one that isn't listed"], "atoms_that_move_A": [["Rh", 2.69]], "Rh_at_the_top": {"height_A": -0.78, "neighbours_A": {"Ti": [2.39, 2.49, 2.68], "Rh": [2.51, 2.56], "Au": [2.64]}, "next_atom_beyond_those_A": 3.07, "Voronoi_volume_A3": 17.1, "Bader_charge_e": -0.66}, "top_over_the_lowest_form_eV": {"r²SCAN": 1.81}}, {"hop": 3, "between_forms": ["one that isn't listed", "one that isn't listed"], "atoms_that_move_A": [["Rh", 2.35]], "Rh_at_the_top": {"height_A": -0.86, "neighbours_A": {"Ti": [2.43, 2.52], "Rh": [2.58, 2.62, 2.63]}, "next_atom_beyond_those_A": 2.96, "Voronoi_volume_A3": 17.6, "Bader_charge_e": -0.68}, "top_over_the_lowest_form_eV": {"r²SCAN": 1.81}}, {"hop": 4, "between_forms": ["F", "G"], "atoms_that_move_A": [["Rh", 2.57]], "Rh_at_the_top": {"height_A": -0.9, "neighbours_A": {"Ti": [2.42, 2.62, 2.8], "Rh": [2.53, 2.63, 2.63, 3.08], "Au": [2.97]}, "next_atom_beyond_those_A": 3.32, "Voronoi_volume_A3": 17.4, "Bader_charge_e": -0.69}, "top_over_its_two_ends_eV": {"r²SCAN": [1.05, 0.9]}, "top_over_the_lowest_form_eV": {"r²SCAN": 1.82}}, {"hop": 5, "between_forms": ["one that isn't listed", "one that isn't listed"], "atoms_that_move_A": [["Rh", 2.79]], "Rh_at_the_top": {"height_A": -2.29, "neighbours_A": {"Rh": [2.48, 2.49, 2.56, 2.57, 2.76, 2.82, 2.91], "Au": [2.87]}, "next_atom_beyond_those_A": 3.34, "Voronoi_volume_A3": 17.1, "Bader_charge_e": -0.01}, "top_over_the_lowest_form_eV": {"r²SCAN": 1.82}}], "lowest_route_along_[-101]": {"hops_in_a_repeat": 46, "repeat_A": {"[-101]": 5.38, "[1-21]": 9.31}, "highest_hop": 5, "migration_barrier_eV": {"r²SCAN": 1.82, "PBEsol": 2.05, "RPBE": 1.7}}, "lowest_route_along_[1-21]": {"hops_in_a_repeat": 46, "repeat_A": {"[-101]": 5.38, "[1-21]": 9.31}, "highest_hop": 5, "migration_barrier_eV": {"r²SCAN": 1.82, "PBEsol": 2.05, "RPBE": 1.7}}}, {"defect": "Au as an interstitial, or on a site beside an interstitial Rh atom", "not_calculated": "The learned potential put this defect's forms, and any routes that it found, over 1 eV above another's."}], "result": {"in the perfect crystal": {"carried_in_r²SCAN_by": "Au in place of Rh, with one Rh vacancy", "activation_energy_eV": {"r²SCAN": 3.44, "PBEsol": 3.81, "RPBE": 3.19}}, "along [-101]": {"carried_in_r²SCAN_by": "Au in place of Rh, with one Rh vacancy", "activation_energy_eV": {"r²SCAN": 3.11, "PBEsol": 3.4, "RPBE": 2.9}}, "along [1-21]": {"carried_in_r²SCAN_by": "Au in place of Rh, with one Rh vacancy", "activation_energy_eV": {"r²SCAN": 3.11, "PBEsol": 3.4, "RPBE": 2.9}}, "segregation_energy_eV_negative_if_bound": {"r²SCAN": -0.33, "PBEsol": -0.28, "RPBE": -0.3}, "easiest_top_over_the_lowest_state_in_the_perfect_crystal_eV": {"r²SCAN": 2.77, "PBEsol": 3.12, "RPBE": 2.6}, "easiest_direction_less_the_perfect_crystal_eV": {"r²SCAN": -0.33, "PBEsol": -0.4, "RPBE": -0.29}, "agreement": "The methods agree on the sign. In r²SCAN, PBEsol and RPBE the activation energy is lower along the interface. They span 0.11 eV, or 28% of the largest.", "with_the_segregation_energy_counted": {"about": "That difference plus the segregation energy is the change in the activation energy of the flux of Au, while it's dilute and in equilibrium with the perfect crystal. A strongly bound one soon fills its sites, and then gains less.", "easiest_direction_less_the_perfect_crystal_eV": {"r²SCAN": -0.66, "PBEsol": -0.68, "RPBE": -0.6}, "agreement": "The methods agree on the sign. In r²SCAN, PBEsol and RPBE that flux has a lower activation energy along the interface. They span 0.08 eV, or 12% of the largest."}, "log10_rates": {"about": "The common logarithm of (kT/h) exp(−E/kT), per second, with that activation energy as E. The prefactor is assumed, and entropies and correlation are left out, so it may be off by a few powers of ten.", "at_100_C": {"easiest direction": {"r²SCAN": -29.1, "PBEsol": -33.0, "RPBE": -26.3, "spread": 6.7}, "perfect crystal": {"r²SCAN": -33.6, "PBEsol": -38.6, "RPBE": -30.2, "spread": 8.4}}, "at_400_C": {"easiest direction": {"r²SCAN": -10.1, "PBEsol": -12.3, "RPBE": -8.6, "spread": 3.7}, "perfect crystal": {"r²SCAN": -12.6, "PBEsol": -15.4, "RPBE": -10.7, "spread": 4.7}}}}, "structures": {"of": "Au in place of Rh, with one Rh vacancy, at the interface, relaxed in r²SCAN", "cell_A": [[10.7495, 0.0, 0.0], [-5.3747, 9.3093, 0.0], [5.3747, -3.1031, 22.6404]], "interface_at_z_A": 11.32, "symbols": "N N N N N N N N N N N N N Ti Ti Ti Ti Ti Ti Ti Ti Ti Ti Ti Ti Ti Rh Rh Rh Rh Rh Rh Rh Rh Rh Rh Rh Rh Rh Rh Rh Rh Ti Ti Ti Ti Ti Ti Ti Ti Ti Ti Ti Ti Ti N N N N N N N N N N N N N Ti Ti Ti Ti Ti Ti Ti Ti Ti Ti Ti Ti Ti N N N N N N N N N N N N N Ti Ti Ti Ti Ti Ti Ti Ti Ti Ti Ti Ti Ti Rh Rh Rh Rh Rh Rh Rh Rh Rh Rh Rh Rh Rh Rh Rh Rh Rh Rh Rh Rh Rh Rh Rh Rh Rh Rh Rh Rh Rh Rh Rh Rh Rh Rh Rh Rh Rh Rh Rh Rh Rh Rh Rh Rh Rh Rh Rh Rh Rh Rh Rh Rh Rh Rh Rh Rh Rh Rh Rh Rh Rh Rh Rh Rh Rh Rh Rh Rh Rh Rh Rh Rh Rh Rh Rh Rh Rh Rh Au", "lowest_form_A": [[9.93, 3.37, 18.46], [12.0, 1.18, 18.49], [2.04, 4.05, 18.47], [14.06, -0.97, 18.46], [4.16, 1.89, 18.52], [4.92, 4.77, 18.52], [-0.01, 6.21, 18.44], [6.21, -0.24, 18.47], [7.03, 2.67, 18.52], [7.85, 5.52, 18.47], [8.24, -2.38, 18.46], [9.1, 0.5, 18.49], [11.13, -1.67, 18.49], [8.7, 2.19, 19.66], [10.74, 0.0, 19.64], [11.54, 2.84, 19.67], [12.8, -2.11, 19.67], [2.91, 0.68, 19.66], [3.64, 3.53, 19.66], [9.51, 5.06, 19.66], [4.99, -1.45, 19.66], [5.87, 1.4, 19.66], [6.59, 4.39, 19.66], [1.61, 5.72, 19.66], [7.88, -0.72, 19.67], [4.5, 6.45, 19.66], [-0.01, 6.21, 21.76], [3.95, -0.75, 21.79], [2.63, 1.65, 21.8], [1.39, 3.95, 21.79], [2.73, 6.26, 21.79], [6.63, -0.76, 21.79], [5.28, 1.58, 21.92], [4.09, 3.95, 21.92], [5.47, 6.21, 21.8], [9.43, -0.79, 21.76], [8.0, 1.46, 21.8], [6.73, 3.8, 21.92], [8.09, 6.13, 21.79], [12.08, -0.73, 21.76], [10.71, 1.54, 21.76], [9.42, 3.81, 21.79], [7.4, 7.13, 12.4], [9.48, 4.91, 12.4], [4.86, -1.43, 12.39], [0.85, 2.84, 12.41], [1.67, 5.76, 12.21], [7.79, -0.69, 12.38], [2.85, 0.72, 12.4], [3.74, 3.6, 12.41], [4.54, 6.47, 12.38], [10.73, -0.01, 12.42], [5.74, 1.45, 12.41], [6.59, 4.26, 12.41], [8.66, 2.1, 12.39], [-1.69, 6.63, 13.55], [0.42, 4.53, 13.51], [1.19, 7.38, 13.5], [2.49, 2.38, 13.6], [3.27, 5.27, 13.53], [9.46, -1.18, 13.56], [4.51, 0.23, 13.58], [5.36, 3.1, 13.62], [6.16, 5.94, 13.59], [12.38, -0.5, 13.57], [7.41, 0.96, 13.59], [8.24, 3.78, 13.6], [10.33, 1.66, 13.58], [7.83, 5.48, 14.78], [9.91, 3.33, 14.78], [-0.01, 6.19, 14.72], [11.98, 1.18, 14.8], [2.05, 4.07, 14.75], [2.86, 6.92, 14.74], [3.28, -0.97, 14.78], [4.13, 1.9, 14.79], [4.93, 4.77, 14.78], [11.13, -1.68, 14.79], [6.18, -0.24, 14.76], [7.01, 2.62, 14.79], [9.07, 0.48, 14.79], [9.5, 5.01, 16.01], [11.58, 2.86, 16.02], [1.64, 5.73, 16.0], [2.89, 0.7, 16.04], [3.7, 3.58, 16.04], [4.51, 6.44, 16.02], [4.95, -1.44, 16.01], [5.78, 1.42, 16.04], [6.59, 4.3, 16.04], [12.79, -2.16, 16.02], [7.84, -0.72, 16.02], [8.68, 2.15, 16.04], [10.73, -0.0, 16.03], [8.26, 3.83, 17.28], [10.34, 1.68, 17.27], [0.41, 4.54, 17.27], [12.39, -0.49, 17.27], [2.47, 2.38, 17.28], [3.29, 5.25, 17.28], [9.09, 6.68, 17.27], [4.54, 0.23, 17.29], [5.36, 3.11, 17.31], [6.18, 5.97, 17.28], [6.6, -1.9, 17.26], [7.44, 0.97, 17.28], [9.49, -1.19, 17.26], [-4.02, 8.58, 1.43], [-0.01, 1.56, 1.43], [-1.38, 3.89, 1.45], [-2.68, 6.27, 1.45], [-1.32, 8.59, 1.45], [2.68, 1.58, 1.41], [1.31, 3.88, 1.44], [0.01, 6.22, 1.48], [1.39, 8.53, 1.44], [5.4, 1.57, 1.41], [4.03, 3.88, 1.41], [2.72, 6.19, 1.45], [4.06, 8.54, 1.43], [8.08, 1.55, 1.41], [6.72, 3.91, 1.41], [5.4, 6.24, 1.42], [-2.66, 7.8, 3.63], [1.36, 0.81, 3.62], [0.0, 3.13, 3.62], [-1.34, 5.46, 3.63], [0.03, 7.8, 3.63], [4.06, 0.82, 3.62], [2.71, 3.13, 3.61], [1.37, 5.45, 3.63], [2.72, 7.78, 3.62], [6.74, 0.8, 3.61], [5.4, 3.13, 3.61], [4.06, 5.45, 3.62], [5.4, 7.78, 3.63], [9.42, 0.8, 3.62], [8.07, 3.13, 3.62], [6.74, 5.46, 3.62], [-1.31, 7.03, 5.81], [2.72, 0.04, 5.82], [1.37, 2.35, 5.8], [0.02, 4.7, 5.79], [1.39, 7.01, 5.8], [5.42, 0.04, 5.8], [4.06, 2.36, 5.82], [2.72, 4.68, 5.79], [4.07, 7.02, 5.81], [8.11, 0.04, 5.8], [6.75, 2.37, 5.81], [5.4, 4.69, 5.81], [6.74, 7.03, 5.82], [10.78, 0.04, 5.82], [9.44, 2.38, 5.82], [8.08, 4.71, 5.81], [0.03, 6.3, 7.97], [4.11, -0.71, 8.0], [2.76, 1.57, 8.02], [2.75, 6.26, 8.0], [6.8, -0.72, 7.99], [5.44, 1.6, 8.0], [4.1, 3.9, 8.01], [5.4, 6.23, 8.02], [9.46, -0.74, 8.01], [8.1, 1.62, 8.01], [6.74, 3.94, 8.0], [8.09, 6.28, 7.99], [12.14, -0.71, 8.02], [10.75, 1.58, 8.02], [9.37, 3.96, 8.01], [0.2, 7.76, 10.17], [4.16, 0.8, 10.29], [2.68, 3.1, 10.32], [4.0, 5.41, 10.25], [2.8, 7.72, 10.22], [6.85, 0.82, 10.28], [5.41, 3.14, 10.31], [6.76, 5.55, 10.28], [5.46, 7.81, 10.31], [9.46, 0.79, 10.31], [8.07, 3.25, 10.28], [-1.25, 5.58, 10.18], [-2.58, 7.89, 10.27], [1.35, 0.85, 10.3], [-0.07, 3.17, 10.32], [1.36, 3.96, 8.13]], "top_of_the_easiest_route_A": [[9.93, 3.37, 18.46], [12.0, 1.18, 18.49], [2.04, 4.05, 18.47], [14.06, -0.97, 18.46], [4.16, 1.89, 18.52], [4.92, 4.77, 18.52], [-0.01, 6.21, 18.44], [6.21, -0.24, 18.47], [7.03, 2.67, 18.52], [7.85, 5.52, 18.47], [8.24, -2.38, 18.46], [9.1, 0.5, 18.49], [11.13, -1.67, 18.49], [8.7, 2.19, 19.66], [10.74, 0.0, 19.64], [11.54, 2.84, 19.67], [12.8, -2.11, 19.67], [2.91, 0.68, 19.66], [3.64, 3.53, 19.66], [9.51, 5.06, 19.66], [4.99, -1.45, 19.66], [5.87, 1.4, 19.66], [6.59, 4.39, 19.66], [1.61, 5.72, 19.66], [7.88, -0.72, 19.67], [4.5, 6.45, 19.66], [-0.01, 6.21, 21.76], [3.95, -0.75, 21.79], [2.63, 1.65, 21.8], [1.39, 3.95, 21.79], [2.73, 6.26, 21.79], [6.63, -0.76, 21.79], [5.28, 1.58, 21.92], [4.09, 3.95, 21.92], [5.47, 6.21, 21.8], [9.43, -0.79, 21.76], [8.0, 1.46, 21.8], [6.73, 3.8, 21.92], [8.09, 6.13, 21.79], [12.08, -0.73, 21.76], [10.71, 1.54, 21.76], [9.42, 3.81, 21.79], [7.4, 7.14, 12.46], [9.47, 4.92, 12.4], [4.86, -1.42, 12.4], [0.84, 2.84, 12.4], [1.65, 5.78, 12.38], [7.8, -0.69, 12.35], [2.86, 0.7, 12.41], [3.74, 3.54, 12.39], [4.55, 6.47, 12.29], [10.72, -0.02, 12.44], [5.74, 1.44, 12.41], [6.6, 4.25, 12.44], [8.67, 2.1, 12.38], [-1.68, 6.63, 13.56], [0.42, 4.53, 13.54], [1.2, 7.42, 13.54], [2.49, 2.37, 13.59], [3.3, 5.25, 13.49], [9.48, -1.21, 13.54], [4.52, 0.23, 13.6], [5.36, 3.09, 13.62], [6.16, 5.95, 13.59], [12.38, -0.49, 13.6], [7.42, 0.96, 13.59], [8.25, 3.79, 13.61], [10.34, 1.67, 13.58], [7.83, 5.48, 14.8], [9.92, 3.33, 14.78], [-0.02, 6.2, 14.75], [11.99, 1.18, 14.8], [2.07, 4.06, 14.75], [2.88, 6.92, 14.74], [3.29, -0.97, 14.8], [4.13, 1.9, 14.8], [4.93, 4.77, 14.77], [11.13, -1.69, 14.79], [6.19, -0.24, 14.77], [7.02, 2.62, 14.8], [9.08, 0.48, 14.78], [9.5, 5.01, 16.02], [11.58, 2.87, 16.02], [1.64, 5.73, 16.01], [2.89, 0.71, 16.04], [3.71, 3.58, 16.04], [4.52, 6.44, 16.02], [4.95, -1.44, 16.02], [5.78, 1.43, 16.05], [6.59, 4.29, 16.05], [12.79, -2.16, 16.03], [7.84, -0.72, 16.02], [8.68, 2.15, 16.03], [10.73, -0.0, 16.03], [8.26, 3.83, 17.29], [10.34, 1.68, 17.27], [0.41, 4.54, 17.27], [12.39, -0.49, 17.27], [2.47, 2.38, 17.28], [3.29, 5.25, 17.28], [9.09, 6.68, 17.28], [4.55, 0.23, 17.29], [5.37, 3.11, 17.31], [6.18, 5.97, 17.28], [6.6, -1.9, 17.27], [7.44, 0.97, 17.29], [9.48, -1.19, 17.26], [-4.02, 8.58, 1.41], [-0.02, 1.56, 1.42], [-1.38, 3.9, 1.45], [-2.68, 6.27, 1.44], [-1.33, 8.59, 1.45], [2.67, 1.57, 1.41], [1.31, 3.88, 1.44], [0.0, 6.23, 1.48], [1.39, 8.53, 1.45], [5.4, 1.58, 1.42], [4.03, 3.88, 1.4], [2.72, 6.2, 1.44], [4.06, 8.54, 1.42], [8.08, 1.56, 1.41], [6.72, 3.92, 1.4], [5.4, 6.24, 1.41], [-2.67, 7.81, 3.62], [1.36, 0.81, 3.61], [-0.0, 3.13, 3.62], [-1.35, 5.47, 3.63], [0.02, 7.8, 3.63], [4.05, 0.82, 3.61], [2.7, 3.13, 3.6], [1.36, 5.45, 3.61], [2.72, 7.78, 3.61], [6.74, 0.82, 3.62], [5.39, 3.14, 3.6], [4.06, 5.45, 3.6], [5.4, 7.79, 3.6], [9.42, 0.8, 3.61], [8.06, 3.14, 3.62], [6.73, 5.47, 3.62], [-1.33, 7.04, 5.8], [2.72, 0.04, 5.8], [1.36, 2.35, 5.79], [0.0, 4.7, 5.78], [1.38, 7.04, 5.78], [5.41, 0.06, 5.8], [4.06, 2.36, 5.8], [2.71, 4.67, 5.76], [4.06, 6.98, 5.76], [8.1, 0.06, 5.78], [6.74, 2.4, 5.81], [5.38, 4.71, 5.82], [6.71, 7.03, 5.84], [10.79, 0.03, 5.79], [9.42, 2.37, 5.81], [8.05, 4.73, 5.82], [0.02, 6.29, 7.93], [4.13, -0.69, 8.0], [2.73, 1.58, 8.02], [1.33, 3.88, 7.95], [2.63, 6.16, 7.9], [6.77, -0.69, 7.95], [5.43, 1.63, 8.0], [3.98, 3.85, 7.94], [4.92, 5.87, 9.03], [8.08, 1.67, 8.01], [6.69, 4.01, 8.01], [8.07, 6.3, 8.0], [12.21, -0.71, 8.02], [10.76, 1.62, 8.01], [9.39, 3.97, 7.98], [1.4, 5.4, 10.08], [0.3, 7.8, 10.21], [4.19, 0.88, 10.29], [2.69, 3.16, 10.26], [3.01, 7.48, 10.33], [6.86, 0.89, 10.26], [5.42, 3.29, 10.28], [6.95, 5.59, 10.43], [5.66, 7.9, 10.41], [9.47, 0.77, 10.34], [8.11, 3.25, 10.27], [-1.2, 5.61, 10.16], [-2.48, 7.93, 10.3], [1.41, 0.9, 10.33], [-0.03, 3.17, 10.25], [9.51, -0.85, 8.06]]}, "notes_on_the_results": {"doubts": ["For Au in place of Rh, with one Rh vacancy, at the interface: the host can rebuild around it into a structure that is 0.62 eV lower in r²SCAN, at the relaxations' settings. That was set aside, so its forms here are only metastable, and a route through rebuilt ones might have a lower top."]}, "run_times": ["search for forms and paths on the learned potential PET-MAD, 18 runs (107 to 187 atoms): 2 to 3,060 s each on 8 vCPUs (AMD EPYC, Intel Xeon).", "search for forms and paths on the learned potential PET-MAD, 2 runs (186 to 188 atoms): 5,198 to 9,738 s each on 16 vCPUs (AMD EPYC, Intel Xeon).", "force constants on the learned potential PET-MAD, from which DFT's optimiser starts, 22 runs (186 to 187 atoms): 56 to 303 s each on 8 vCPUs (AMD EPYC, Intel Xeon).", "r²SCAN relaxations of forms, paths and saddles in the DFT code, 24 runs (186 to 187 atoms): 14 to 150 s each on one H100.", "r²SCAN single point, with a search for lower electronic states, in the DFT code, 21 runs (107 to 187 atoms): 37 to 105 s each on one H100.", "PBEsol stresses of the perfect crystal, for its lattice, in the DFT code (1 atoms): 6 s on 16 vCPUs (AMD EPYC).", "PBEsol single point, with a search for lower electronic states, in the DFT code, 9 runs (107 to 187 atoms): 22 to 60 s each on one H100.", "RPBE stresses of the perfect crystal, for its lattice, in the DFT code (1 atoms): 5 s on 16 vCPUs (AMD EPYC).", "RPBE single point, with a search for lower electronic states, in the DFT code, 10 runs (107 to 187 atoms): 24 to 75 s each on one H100.", "r²SCAN single point, with a search for lower electronic states, in the DFT code (187 atoms): 116 s on one H200.", "PBEsol single point, with a search for lower electronic states, in the DFT code, 2 runs (108 to 187 atoms): 21 to 75 s each on one H200.", "r²SCAN relaxations of forms, paths and saddles in the DFT code, 5 runs (107 to 108 atoms): 292 to 721 s each on 8 vCPUs (AMD EPYC 9755, Intel Xeon).", "RPBE single point, with a search for lower electronic states, in the DFT code (108 atoms): 22 s on one H200."]}